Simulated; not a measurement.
{"material": "I4/mmm Ba₄Sb₂O(001) on P6₃/mmc WS₂(0001)", "family": "junctions of semiconductors and insulators", "design": {"substrate": "WS2", "film": "Ba4Sb2O", "fit": 1}, "method": "One abrupt interface between two stoichiometric slabs in vacuum, at 0 K, with the film strained to the substrate. Indices are on the axes of each space group's standard setting. Each crystal was relaxed beforehand in r²SCAN+rVV10 in VASP. The learned potential PET-MAD ranked its faces and endings, and with D3 chose the arrangement, and but for magnetic metals and some other magnets set the film's thinning and inner displacements and each slab's far face, which DFT holds as they are. r²SCAN+rVV10 in our DFT code (PAW, 480 eV, dipole correction) relaxed up to 6 Å on each side of the interface, and the same atoms of each slab alone, for up to three pairs of endings. The values are those of the pair with the highest work of separation less the cost of its two cuts, which is the potential's less what the bare slabs gain in DFT. Band edges are those of the unstrained bulk crystals in HSE06, plus any spin–orbit shift from r²SCAN in VASP, lined up by the atoms' potentials in each slab's middle, and followed to the interface along any field there.", "check_against_measurements": {"summary": "The valence offsets were compared with published measurements on 103 pairs, whatever face was measured, and the conduction offsets on 40, many of them derived from measured gaps. They were 0.91 and 0.93 eV off (root mean square). Half of the valence offsets were within 0.38 eV, but 19 missed by over 1 eV, and the worst by 3.9 eV. Sorted afterwards, those with a face that is said to be made neutral by a partly filled plane, or with a warning of a field, did no better than predicting no change, and those with a gap of over 6 eV were about 1.2 eV off. The work and the dipole are unchecked. About a fifth of the library was added after this comparison: most of its magnets, ordered alloys and semimetals, every crystal of over 24 atoms, and those with Pr, Nd or a noble gas.", "properties": {"valence offset": {"bar": "missed, with a mean error in a change of 0.92 eV, against a bar of 0.35 and 1.76 for predicting no change", "least_change_taken_as_resolved": "0.95 eV"}, "conduction offset": {"bar": "missed, with a mean error in a change of 0.70 eV, against a bar of 0.35 and 1.42 for predicting no change", "least_change_taken_as_resolved": "0.95 eV"}}}, "known_limit": "Our DFT code often warns that a k-mesh, which is shifted off Γ, lacks the crystal's symmetry. For 107 bulk crystals with that warning, the HSE06 gaps were within 0.1 eV of VASP's. Its effect on the slabs is untested.", "warnings": ["Nothing tests how far the two crystals would react in time, or whether this interface could be grown. Other faces, endings or oxygen contents can give very different values."], "substrate": {"formula": "WS2", "space_group": "P6_3/mmc", "lattice_lengths_A": [3.167, 3.167, 12.419], "face": "(0001)", "cells_in_the_ending": 1, "outer_planes_before_relaxing": "S, W at 1.6 Å", "on_the_relaxed_bare_face": "each element's outermost atom lies at a depth of 0.0 Å for S and 1.6 Å for W", "hse06_gap_eV": 1.5, "r2scan_rvv10_gap_without_spin_orbit_coupling_eV": 1.11, "spin_orbit_coupling_included": true, "bare_ionisation_energy_eV": 5.46, "bare_electron_affinity_eV": 3.95}, "film": {"formula": "Ba4Sb2O", "space_group": "I4/mmm", "lattice_lengths_A": [5.251, 5.251, 18.231], "face": "(001)", "cells_in_the_ending": 1, "outer_planes_before_relaxing": "Ba, Sb at 0.6 Å", "on_the_relaxed_bare_face": "each element's outermost atom lies at a depth of 0.0 Å for Ba, 0.5 Å for Sb and 2.6 Å for O", "note": "The lattice lengths are the unstrained crystal's, and the bare levels the strained film's.", "hse06_gap_eV": 0.96, "r2scan_rvv10_gap_without_spin_orbit_coupling_eV": 0.91, "spin_orbit_coupling_included": true, "bare_ionisation_energy_eV": 3.61, "bare_electron_affinity_eV": 2.65}, "fit": "3 cells of Ba₄Sb₂O(001) on 10 of WS₂(0001), with [010] along [1-100], in 86.9 Å² and 183 atoms; the film is strained by +4.5% and +0.5% in the plane and −1.3% along its normal", "values": {"valence_offset_eV": 0.86, "conduction_offset_eV": 0.31, "work_of_separation_J_per_m2": 0.46, "shortest_distance_across_A": 3.29, "interface_dipole_eV": -0.99, "alignment": "staggered (type II), with the lower conduction edge in WS₂ and the higher valence edge in Ba₄Sb₂O"}, "standard_errors": {}, "definitions": {"valence_offset_eV": "The film's valence edge less the substrate's.", "conduction_offset_eV": "The film's conduction edge less the substrate's.", "work_of_separation_J_per_m2": "The energy to part the interface into two relaxed slabs, with the film still strained.", "shortest_distance_across_A": "The shortest distance between an atom of the substrate and one of the film.", "interface_dipole_eV": "How far joining raises the film's levels against the substrate's, from where a common vacuum level puts them."}, "search": ["the learned potential PET-MAD, with D3's dispersion, relaxed 32 placings, and has a work of separation of 0.62 J/m² for this one", "WS₂ ends, before relaxing and in one cell of its face, in S, W at 1.6 Å", "Ba₄Sb₂O ends, before relaxing and in one cell of its face, in Ba, Sb at 0.6 Å"], "other_endings": [], "bonding": "shortest distance across 3.29 Å (Ba–S, the film's atom first); contacts within 1.17 times their covalent radii and 0.7 Å of both atoms' shortest: Ba–S 8.1 per nm² at 3.29–3.56 Å", "structure": {"cell_A": [[0.0, 5.486, 0.0], [-15.837, 0.0, 0.0], [0.0, 0.0, 64.0]], "symbols": "S W S S W S S W S S W S S W S S W S S W S S W S S W S S W S S W S S W S S W S S W S S W S S W S S W S S W S S W S S W S S W S S W S S W S S W S S W S S W S S W S S W S S W S S W S S W S S W S S W S S W S S W S S W S S W S S W S S W S S W S Ba Sb Ba Ba O Sb Ba Ba Sb Ba Ba O Sb Ba Ba Sb Ba Ba O Sb Ba Ba Sb Ba Ba O Sb Ba Ba Sb Ba Ba O Sb Ba Ba Sb Ba Ba O Sb Ba Ba Sb Ba Ba O Sb Ba Ba Sb Ba Ba O Sb Ba Ba Sb Ba Ba O Sb Ba", "substrate_atoms": 120, "positions_from_the_learned_potential_A": [[-11.08, 0.91, 7.53], [-12.67, 1.83, 9.09], [-11.09, 0.91, 10.65], [-12.67, 1.83, 13.7], [-11.09, 0.91, 15.27], [-12.67, 1.83, 16.83], [-11.09, 0.91, 19.91], [-12.67, 1.83, 21.48], [-11.09, 0.91, 23.04], [-12.66, 1.83, 26.09], [-11.09, 0.92, 27.66], [-12.68, 1.84, 29.21], [-12.67, 3.66, 7.53], [-14.25, 4.57, 9.09], [-12.67, 3.66, 10.65], [-14.25, 4.57, 13.7], [-12.67, 3.66, 15.27], [-14.25, 4.57, 16.83], [-12.67, 3.66, 19.91], [-14.25, 4.57, 21.48], [-12.67, 3.66, 23.04], [-14.25, 4.57, 26.08], [-12.66, 3.66, 27.65], [-14.26, 4.58, 29.19], [-7.92, 0.91, 7.53], [-9.5, 1.83, 9.09], [-7.92, 0.91, 10.65], [-9.5, 1.83, 13.7], [-7.92, 0.91, 15.27], [-9.5, 1.83, 16.83], [-7.92, 0.91, 19.91], [-9.5, 1.83, 21.48], [-7.92, 0.91, 23.04], [-9.5, 1.83, 26.1], [-7.92, 0.91, 27.66], [-9.5, 1.83, 29.22], [-9.5, 3.66, 7.53], [-11.09, 4.57, 9.09], [-9.5, 3.66, 10.65], [-11.09, 4.57, 13.7], [-9.5, 3.66, 15.27], [-11.09, 4.57, 16.83], [-9.5, 3.66, 19.91], [-11.09, 4.57, 21.48], [-9.5, 3.66, 23.04], [-11.08, 4.58, 26.1], [-9.51, 3.66, 27.67], [-11.1, 4.59, 29.23], [-4.75, 0.91, 7.53], [-6.34, 1.83, 9.09], [-4.75, 0.91, 10.65], [-6.33, 1.83, 13.7], [-4.75, 0.91, 15.27], [-6.33, 1.83, 16.83], [-4.75, 0.91, 19.91], [-6.33, 1.83, 21.48], [-4.75, 0.91, 23.04], [-6.34, 1.83, 26.1], [-4.75, 0.92, 27.66], [-6.33, 1.82, 29.22], [-6.33, 3.66, 7.53], [-7.92, 4.57, 9.09], [-6.33, 3.66, 10.65], [-7.92, 4.57, 13.7], [-6.33, 3.66, 15.27], [-7.92, 4.57, 16.83], [-6.33, 3.66, 19.91], [-7.92, 4.57, 21.48], [-6.33, 3.66, 23.04], [-7.92, 4.57, 26.11], [-6.33, 3.66, 27.67], [-7.92, 4.56, 29.23], [-1.58, 0.91, 7.53], [-3.17, 1.83, 9.09], [-1.58, 0.91, 10.65], [-3.17, 1.83, 13.7], [-1.58, 0.91, 15.27], [-3.17, 1.83, 16.83], [-1.58, 0.91, 19.91], [-3.17, 1.83, 21.48], [-1.58, 0.91, 23.04], [-3.17, 1.83, 26.09], [-1.57, 0.92, 27.64], [-3.15, 1.84, 29.21], [-3.17, 3.66, 7.53], [-4.75, 4.57, 9.09], [-3.17, 3.66, 10.65], [-4.75, 4.57, 13.7], [-3.17, 3.66, 15.27], [-4.75, 4.57, 16.83], [-3.17, 3.66, 19.91], [-4.75, 4.57, 21.48], [-3.17, 3.66, 23.04], [-4.76, 4.58, 26.09], [-3.17, 3.66, 27.65], [-4.74, 4.58, 29.23], [-14.25, 0.91, 7.53], [-0.0, 1.83, 9.09], [-14.25, 0.91, 10.65], [-0.0, 1.83, 13.7], [-14.25, 0.91, 15.27], [-0.0, 1.83, 16.83], [-14.25, 0.91, 19.91], [-0.0, 1.83, 21.48], [-14.25, 0.91, 23.04], [-15.84, 1.83, 26.07], [-14.26, 0.92, 27.64], [-15.84, 1.82, 29.21], [-15.84, 3.66, 7.53], [-1.58, 4.57, 9.09], [-15.84, 3.66, 10.65], [-1.58, 4.57, 13.7], [-0.0, 3.66, 15.27], [-1.58, 4.57, 16.83], [-0.0, 3.66, 19.91], [-1.58, 4.57, 21.48], [-0.0, 3.66, 23.04], [-1.59, 4.57, 26.08], [-15.84, 3.65, 27.64], [-1.57, 4.58, 29.19], [-2.62, 0.36, 56.47], [-5.26, 3.1, 55.93], [-7.91, 3.1, 53.58], [-5.26, 0.36, 53.54], [-7.9, 0.36, 53.87], [-5.26, 3.1, 50.98], [-7.9, 0.36, 50.39], [-5.26, 3.1, 47.49], [-2.62, 0.36, 46.91], [-5.26, 0.36, 44.44], [-7.9, 3.1, 44.45], [-5.26, 3.1, 44.45], [-7.9, 0.36, 41.98], [-5.26, 3.1, 41.4], [-2.62, 0.36, 38.5], [-5.26, 3.1, 37.91], [-7.9, 3.14, 35.49], [-5.27, 0.35, 35.44], [-7.9, 0.39, 35.82], [-5.25, 3.09, 33.07], [-7.9, 0.82, 32.0], [-13.18, 0.36, 56.47], [-15.82, 3.1, 55.93], [-2.63, 3.1, 53.58], [-15.82, 0.36, 53.54], [-2.62, 0.36, 53.87], [-15.82, 3.1, 50.98], [-2.62, 0.36, 50.39], [-15.82, 3.1, 47.49], [-13.18, 0.36, 46.91], [-15.82, 0.36, 44.44], [-2.62, 3.1, 44.45], [-15.82, 3.1, 44.45], [-2.62, 0.36, 41.98], [-15.82, 3.1, 41.4], [-13.18, 0.36, 38.5], [-15.82, 3.1, 37.91], [-2.61, 3.08, 35.48], [-15.82, 0.34, 35.39], [-2.63, 0.35, 35.8], [-15.82, 3.09, 33.03], [-2.71, 0.19, 32.05], [-7.9, 0.36, 56.47], [-10.54, 3.1, 55.93], [-13.19, 3.1, 53.58], [-10.54, 0.36, 53.54], [-13.18, 0.36, 53.87], [-10.54, 3.1, 50.98], [-13.18, 0.36, 50.39], [-10.54, 3.1, 47.49], [-7.9, 0.36, 46.91], [-10.54, 0.36, 44.44], [-13.18, 3.1, 44.45], [-10.54, 3.1, 44.45], [-13.18, 0.36, 41.98], [-10.54, 3.1, 41.4], [-7.9, 0.36, 38.5], [-10.54, 3.1, 37.91], [-13.2, 3.08, 35.48], [-10.54, 0.35, 35.43], [-13.18, 0.34, 35.79], [-10.55, 3.1, 33.07], [-13.1, 0.15, 32.05]], "relaxed_positions_A": [[-11.08, 0.91, 7.53], [-12.67, 1.83, 9.09], [-11.09, 0.91, 10.65], [-12.67, 1.83, 13.7], [-11.09, 0.91, 15.27], [-12.67, 1.83, 16.83], [-11.09, 0.91, 19.91], [-12.67, 1.83, 21.48], [-11.09, 0.91, 23.04], [-12.67, 1.81, 26.19], [-11.08, 0.88, 27.75], [-12.67, 1.81, 29.32], [-12.67, 3.66, 7.53], [-14.25, 4.57, 9.09], [-12.67, 3.66, 10.65], [-14.25, 4.57, 13.7], [-12.67, 3.66, 15.27], [-14.25, 4.57, 16.83], [-12.67, 3.66, 19.91], [-14.25, 4.57, 21.48], [-12.67, 3.66, 23.04], [-14.26, 4.55, 26.19], [-12.66, 3.65, 27.76], [-14.26, 4.55, 29.33], [-7.92, 0.91, 7.53], [-9.5, 1.83, 9.09], [-7.92, 0.91, 10.65], [-9.5, 1.83, 13.7], [-7.92, 0.91, 15.27], [-9.5, 1.83, 16.83], [-7.92, 0.91, 19.91], [-9.5, 1.83, 21.48], [-7.92, 0.91, 23.04], [-9.5, 1.81, 26.19], [-7.92, 0.9, 27.75], [-9.51, 1.8, 29.33], [-9.5, 3.66, 7.53], [-11.09, 4.57, 9.09], [-9.5, 3.66, 10.65], [-11.09, 4.57, 13.7], [-9.5, 3.66, 15.27], [-11.09, 4.57, 16.83], [-9.5, 3.66, 19.91], [-11.09, 4.57, 21.48], [-9.5, 3.66, 23.04], [-11.08, 4.55, 26.19], [-9.51, 3.63, 27.77], [-11.09, 4.55, 29.34], [-4.75, 0.91, 7.53], [-6.34, 1.83, 9.09], [-4.75, 0.91, 10.65], [-6.33, 1.83, 13.7], [-4.75, 0.91, 15.27], [-6.33, 1.83, 16.83], [-4.75, 0.91, 19.91], [-6.33, 1.83, 21.48], [-4.75, 0.91, 23.04], [-6.33, 1.81, 26.19], [-4.76, 0.88, 27.75], [-6.33, 1.8, 29.33], [-6.33, 3.66, 7.53], [-7.92, 4.57, 9.09], [-6.33, 3.66, 10.65], [-7.92, 4.57, 13.7], [-6.33, 3.66, 15.27], [-7.92, 4.57, 16.83], [-6.33, 3.66, 19.91], [-7.92, 4.57, 21.48], [-6.33, 3.66, 23.04], [-7.92, 4.54, 26.2], [-6.32, 3.63, 27.77], [-7.92, 4.54, 29.32], [-1.58, 0.91, 7.53], [-3.17, 1.83, 9.09], [-1.58, 0.91, 10.65], [-3.17, 1.83, 13.7], [-1.58, 0.91, 15.27], [-3.17, 1.83, 16.83], [-1.58, 0.91, 19.91], [-3.17, 1.83, 21.48], [-1.58, 0.91, 23.04], [-3.17, 1.81, 26.19], [-1.57, 0.9, 27.75], [-3.17, 1.81, 29.32], [-3.17, 3.66, 7.53], [-4.75, 4.57, 9.09], [-3.17, 3.66, 10.65], [-4.75, 4.57, 13.7], [-3.17, 3.66, 15.27], [-4.75, 4.57, 16.83], [-3.17, 3.66, 19.91], [-4.75, 4.57, 21.48], [-3.17, 3.66, 23.04], [-4.75, 4.55, 26.19], [-3.18, 3.65, 27.76], [-4.75, 4.55, 29.34], [-14.25, 0.91, 7.53], [-0.0, 1.83, 9.09], [-14.25, 0.91, 10.65], [0.0, 1.83, 13.7], [-14.25, 0.91, 15.27], [0.0, 1.83, 16.83], [-14.25, 0.91, 19.91], [0.0, 1.83, 21.48], [-14.25, 0.91, 23.04], [-15.84, 1.81, 26.18], [-14.26, 0.9, 27.75], [-15.84, 1.8, 29.33], [-15.84, 3.66, 7.53], [-1.58, 4.57, 9.09], [-15.84, 3.66, 10.65], [-1.58, 4.57, 13.7], [0.0, 3.66, 15.27], [-1.58, 4.57, 16.83], [0.0, 3.66, 19.91], [-1.58, 4.57, 21.48], [0.0, 3.66, 23.04], [-1.58, 4.55, 26.19], [-15.84, 3.62, 27.77], [-1.58, 4.55, 29.32], [-2.62, 0.42, 56.32], [-5.27, 3.16, 55.77], [-7.91, 3.16, 53.43], [-5.27, 0.42, 53.39], [-7.9, 0.42, 53.72], [-5.26, 3.16, 50.82], [-7.9, 0.42, 50.24], [-5.26, 3.16, 47.34], [-2.62, 0.42, 46.75], [-5.26, 0.42, 44.29], [-7.9, 3.16, 44.29], [-5.26, 3.16, 44.29], [-7.9, 0.42, 41.83], [-5.26, 3.16, 41.24], [-2.62, 0.42, 38.34], [-5.26, 3.16, 37.76], [-7.9, 3.19, 35.2], [-5.27, 0.42, 35.23], [-7.9, 0.45, 35.01], [-5.26, 3.17, 32.83], [-7.9, 0.55, 32.25], [-13.18, 0.42, 56.32], [-15.82, 3.16, 55.77], [-2.63, 3.16, 53.43], [-15.82, 0.42, 53.39], [-2.62, 0.42, 53.72], [-15.82, 3.16, 50.82], [-2.62, 0.42, 50.24], [-15.82, 3.16, 47.34], [-13.18, 0.42, 46.75], [-15.82, 0.42, 44.29], [-2.63, 3.16, 44.29], [-15.82, 3.16, 44.29], [-2.62, 0.42, 41.83], [-15.82, 3.16, 41.24], [-13.18, 0.42, 38.34], [-15.82, 3.16, 37.76], [-2.63, 3.15, 35.2], [-15.82, 0.41, 35.24], [-2.62, 0.41, 35.0], [-15.82, 3.15, 32.85], [-2.61, 0.38, 32.29], [-7.9, 0.42, 56.32], [-10.54, 3.16, 55.77], [-13.19, 3.16, 53.43], [-10.55, 0.42, 53.39], [-13.18, 0.42, 53.72], [-10.54, 3.16, 50.82], [-13.18, 0.42, 50.24], [-10.54, 3.16, 47.34], [-7.9, 0.42, 46.75], [-10.54, 0.42, 44.29], [-13.18, 3.16, 44.29], [-10.54, 3.16, 44.29], [-13.18, 0.42, 41.83], [-10.54, 3.16, 41.24], [-7.9, 0.42, 38.34], [-10.54, 3.16, 37.76], [-13.18, 3.15, 35.2], [-10.54, 0.42, 35.23], [-13.18, 0.41, 35.0], [-10.55, 3.16, 32.84], [-13.19, 0.37, 32.29]], "largest_force_eV_per_A": 0.033}, "run_times": ["structure search with the learned potential PET-MAD and D3 (183 atoms): 224 s on 16 vCPUs (AMD EPYC).", "r²SCAN+rVV10 potentials and edges of a bulk crystal in our DFT code, 2 runs (6 to 7 atoms): 7 s each on 16 vCPUs (AMD EPYC).", "HSE06 band edges of a bulk crystal in our DFT code, 2 runs (6 to 7 atoms): 7 to 10 s each on 16 vCPUs (AMD EPYC).", "r²SCAN+rVV10 relaxation of a slab in our DFT code, 4 runs (63 to 183 atoms): 63 to 4,588 s each on 16 vCPUs (AMD EPYC, Intel Xeon).", "r²SCAN+rVV10 single point of a slab in our DFT code, 3 runs (63 to 183 atoms): 80 to 339 s each on 16 vCPUs (AMD EPYC)."]}